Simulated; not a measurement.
{"material": "R3m MoS₂(0001) on Immm RbO(013)", "family": "junctions of semiconductors and insulators", "design": {"substrate": "RbO", "film": "MoS2 R3m", "fit": 1}, "method": "One abrupt interface between two stoichiometric slabs in vacuum, at 0 K, with the film strained to the substrate. Indices are on the axes of each space group's standard setting. Each crystal was relaxed beforehand in r²SCAN+rVV10 in VASP. The learned potential PET-MAD ranked its faces and endings, and with D3 chose the arrangement, and but for magnetic metals and some other magnets set the film's thinning and inner displacements and each slab's far face, which DFT holds as they are. r²SCAN+rVV10 in our DFT code (PAW, 480 eV, dipole correction) relaxed up to 6 Å on each side of the interface, and the same atoms of each slab alone, for up to three pairs of endings. The values are those of the pair with the highest work of separation less the cost of its two cuts, which is the potential's less what the bare slabs gain in DFT. Band edges are those of the unstrained bulk crystals in HSE06, plus any spin–orbit shift from r²SCAN in VASP, lined up by the atoms' potentials in each slab's middle, and followed to the interface along any field there.", "check_against_measurements": {"summary": "The valence offsets were compared with published measurements on 103 pairs, whatever face was measured, and the conduction offsets on 40, many of them derived from measured gaps. They were 0.91 and 0.93 eV off (root mean square). Half of the valence offsets were within 0.38 eV, but 19 missed by over 1 eV, and the worst by 3.9 eV. Sorted afterwards, those with a face that is said to be made neutral by a partly filled plane, or with a warning of a field, did no better than predicting no change, and those with a gap of over 6 eV were about 1.2 eV off. The work and the dipole are unchecked. About a fifth of the library was added after this comparison: most of its magnets, ordered alloys and semimetals, every crystal of over 24 atoms, and those with Pr, Nd or a noble gas.", "properties": {"valence offset": {"bar": "missed, with a mean error in a change of 0.92 eV, against a bar of 0.35 and 1.76 for predicting no change", "least_change_taken_as_resolved": "0.95 eV"}, "conduction offset": {"bar": "missed, with a mean error in a change of 0.70 eV, against a bar of 0.35 and 1.42 for predicting no change", "least_change_taken_as_resolved": "0.95 eV"}}}, "known_limit": "Our DFT code often warns that a k-mesh, which is shifted off Γ, lacks the crystal's symmetry. For 107 bulk crystals with that warning, the HSE06 gaps were within 0.1 eV of VASP's. Its effect on the slabs is untested.", "warnings": ["Nothing tests how far the two crystals would react in time, or whether this interface could be grown. Other faces, endings or oxygen contents can give very different values."], "caution": "Some of these results are doubtful; see the notes after them.", "substrate": {"formula": "RbO", "space_group": "Immm", "lattice_lengths_A": [4.14, 5.951, 7.025], "face": "(013)", "cells_in_the_ending": 1, "outer_planes_before_relaxing": "Rb, O at 1.3 Å, RbO at 2.0 Å", "on_the_relaxed_bare_face": "each element's outermost atom lies at a depth of 0.0 Å for Rb and 1.1 Å for O", "hse06_gap_eV": 3.5, "r2scan_rvv10_gap_without_spin_orbit_coupling_eV": 2.21, "spin_orbit_coupling_included": true, "bare_ionisation_energy_eV": 1.78, "bare_electron_affinity_eV": -1.72}, "film": {"formula": "MoS2", "space_group": "R3m", "lattice_lengths_A": [3.178, 3.178, 18.608], "face": "(0001)", "cells_in_the_ending": 1, "outer_planes_before_relaxing": "S, Mo at 1.6 Å", "on_the_relaxed_bare_face": "each element's outermost atom lies at a depth of 0.0 Å for S and 1.6 Å for Mo", "note": "The lattice lengths are the unstrained crystal's, and the bare levels the strained film's.", "hse06_gap_eV": 1.41, "r2scan_rvv10_gap_without_spin_orbit_coupling_eV": 1.02, "spin_orbit_coupling_included": true, "bare_ionisation_energy_eV": 5.76, "bare_electron_affinity_eV": 4.34}, "fit": "9 cells of MoS₂(0001) on 2 of RbO(013), with [5-1-40] along [100], in 79.4 Å² and 180 atoms; the film is strained by +3.0% and −2.1% in the plane and +0.2% along its normal", "values": {"valence_offset_eV": -0.32, "conduction_offset_eV": -2.41, "work_of_separation_J_per_m2": 0.34, "shortest_distance_across_A": 3.26, "interface_dipole_eV": 3.66, "alignment": "staggered (type II), with the lower conduction edge in MoS₂ and the higher valence edge in RbO"}, "standard_errors": {}, "definitions": {"valence_offset_eV": "The film's valence edge less the substrate's.", "conduction_offset_eV": "The film's conduction edge less the substrate's.", "work_of_separation_J_per_m2": "The energy to part the interface into two relaxed slabs, with the film still strained.", "shortest_distance_across_A": "The shortest distance between an atom of the substrate and one of the film.", "interface_dipole_eV": "How far joining raises the film's levels against the substrate's, from where a common vacuum level puts them."}, "search": ["the learned potential PET-MAD, with D3's dispersion, relaxed 32 placings, and has a work of separation of 0.53 J/m² for this one", "RbO ends, before relaxing and in one cell of its face, in Rb, O at 1.3 Å, RbO at 2.0 Å", "MoS₂ ends, before relaxing and in one cell of its face, in S, Mo at 1.6 Å"], "other_endings": [], "bonding": "shortest distance across 3.26 Å (S–Rb, the film's atom first); contacts within 1.17 times their covalent radii and 0.7 Å of both atoms' shortest: S–Rb 7.6 per nm² at 3.26–3.70 Å", "structure": {"cell_A": [[-8.28, 0.0, 0.0], [-2.07, -9.593, 0.0], [0.0, 0.0, 57.6]], "symbols": "Rb O O Rb Rb O O Rb Rb O O Rb Rb O O Rb Rb O O Rb Rb O O Rb Rb O O Rb Rb O O Rb Rb O O Rb Rb O O Rb Rb O O Rb Rb O O Rb Rb O O Rb Rb O O Rb Rb O O Rb Rb O O Rb Rb O O Rb Rb O O Rb S Mo S S Mo S S Mo S S Mo S S Mo S S Mo S S Mo S S Mo S S Mo S S Mo S S Mo S S Mo S S Mo S S Mo S S Mo S S Mo S S Mo S S Mo S S Mo S S Mo S S Mo S S Mo S S Mo S S Mo S S Mo S S Mo S S Mo S S Mo S S Mo S S Mo S S Mo S S Mo S S Mo S S Mo S S Mo S S Mo S", "substrate_atoms": 72, "positions_from_the_learned_potential_A": [[-6.25, -8.27, 6.53], [-4.17, -9.59, 7.7], [-4.17, -8.18, 8.26], [-6.23, -2.71, 8.46], [-6.24, -9.43, 9.62], [-4.16, -3.9, 9.86], [-4.16, -2.48, 10.35], [-4.15, -6.57, 10.57], [-6.22, -3.8, 11.7], [-6.22, -7.92, 11.98], [-6.21, -6.51, 12.53], [-4.14, -1.05, 12.83], [-4.14, -7.85, 13.86], [-6.21, -2.38, 14.16], [-6.21, -0.97, 14.71], [-6.21, -5.1, 15.01], [-4.14, -2.31, 16.04], [-4.14, -6.44, 16.34], [-4.14, -5.03, 16.89], [-4.14, -9.16, 17.19], [-6.21, -6.37, 18.22], [-4.14, -0.9, 18.51], [-6.21, -9.08, 19.07], [-4.14, -3.62, 19.37], [-6.21, -0.83, 20.4], [-6.21, -4.96, 20.69], [-6.21, -3.54, 21.19], [-6.21, -7.65, 21.62], [-4.13, -4.86, 22.69], [-4.14, -8.94, 22.95], [-4.14, -7.53, 23.42], [-6.19, -1.95, 23.54], [-6.21, -8.72, 24.98], [-4.11, -3.21, 24.79], [-4.13, -1.84, 25.33], [-6.19, -3.26, 26.61], [-2.11, -8.27, 6.53], [-8.31, -9.59, 7.7], [-8.31, -8.18, 8.26], [-2.09, -2.71, 8.46], [-2.1, -9.43, 9.62], [-8.3, -3.9, 9.86], [-8.3, -2.48, 10.35], [-8.29, -6.57, 10.57], [-2.08, -3.8, 11.7], [-2.08, -7.92, 11.98], [-2.07, -6.51, 12.53], [-8.28, -1.05, 12.83], [-8.28, -7.85, 13.86], [-2.07, -2.38, 14.16], [-2.07, -0.97, 14.71], [-2.07, -5.1, 15.01], [-8.28, -2.31, 16.04], [-8.28, -6.44, 16.34], [-8.28, -5.03, 16.89], [-8.28, -9.16, 17.19], [-2.07, -6.37, 18.22], [-8.28, -0.9, 18.51], [-2.07, -9.08, 19.07], [-8.28, -3.62, 19.37], [-2.07, -0.83, 20.4], [-2.07, -4.96, 20.69], [-2.07, -3.54, 21.18], [-2.07, -7.65, 21.62], [-8.27, -4.86, 22.69], [-8.29, -8.94, 22.94], [-8.28, -7.53, 23.42], [-2.05, -1.95, 23.54], [-2.06, -8.7, 25.02], [-8.27, -3.2, 24.8], [-8.25, -1.83, 25.34], [-2.04, -3.1, 26.67], [-3.23, -7.63, 51.07], [-5.01, -7.27, 49.52], [-3.23, -7.63, 47.97], [-2.08, -6.2, 44.94], [-3.85, -5.84, 43.39], [-2.08, -6.2, 41.84], [-3.84, -5.84, 38.72], [-3.32, -7.62, 37.17], [-3.84, -5.84, 35.62], [-3.35, -7.62, 32.58], [-5.12, -7.26, 31.02], [-3.34, -7.62, 29.47], [-1.85, -1.23, 51.07], [-3.63, -0.88, 49.52], [-1.85, -1.23, 47.97], [-2.77, -9.4, 44.94], [-4.54, -9.04, 43.39], [-2.76, -9.4, 41.84], [-4.53, -9.04, 38.72], [-1.94, -1.22, 37.17], [-4.53, -9.04, 35.62], [-1.96, -1.21, 32.59], [-3.74, -0.86, 31.04], [-1.96, -1.21, 29.5], [-6.22, -8.69, 51.07], [-8.0, -8.34, 49.52], [-6.22, -8.69, 47.97], [-5.07, -7.26, 44.94], [-6.84, -6.91, 43.39], [-5.07, -7.26, 41.84], [-6.83, -6.91, 38.72], [-6.31, -8.68, 37.17], [-6.83, -6.91, 35.62], [-6.34, -8.68, 32.57], [-8.11, -8.32, 31.02], [-6.33, -8.68, 29.47], [-2.54, -4.43, 51.07], [-4.32, -4.07, 49.52], [-2.54, -4.43, 47.97], [-1.39, -3.0, 44.94], [-3.16, -2.65, 43.39], [-1.38, -3.0, 41.84], [-3.15, -2.64, 38.72], [-2.63, -4.42, 37.17], [-3.15, -2.65, 35.62], [-2.65, -4.43, 32.6], [-4.44, -4.07, 31.06], [-2.66, -4.44, 29.53], [-4.84, -2.3, 51.07], [-6.62, -1.94, 49.52], [-4.84, -2.3, 47.97], [-3.69, -0.87, 44.94], [-5.46, -0.51, 43.39], [-3.68, -0.87, 41.84], [-5.45, -0.51, 38.72], [-4.93, -2.29, 37.17], [-5.45, -0.51, 35.62], [-4.95, -2.28, 32.59], [-6.73, -1.93, 31.04], [-4.94, -2.28, 29.51], [-7.14, -0.17, 51.07], [-2.71, -9.4, 49.52], [-7.14, -0.17, 47.97], [-8.06, -8.33, 44.94], [-9.83, -7.97, 43.39], [-8.06, -8.33, 41.84], [-9.82, -7.97, 38.72], [-7.23, -0.16, 37.17], [-9.82, -7.97, 35.62], [-7.25, -0.15, 32.58], [-2.82, -9.39, 31.03], [-7.25, -0.16, 29.48], [-5.53, -5.49, 51.07], [-7.31, -5.14, 49.52], [-5.53, -5.5, 47.97], [-4.38, -4.07, 44.94], [-6.15, -3.71, 43.39], [-4.38, -4.07, 41.84], [-6.14, -3.71, 38.72], [-5.62, -5.49, 37.17], [-6.14, -3.71, 35.62], [-5.65, -5.49, 32.59], [-7.43, -5.14, 31.04], [-5.64, -5.48, 29.49], [-7.83, -3.36, 51.07], [-1.33, -3.01, 49.52], [-7.83, -3.36, 47.97], [-6.68, -1.93, 44.94], [-8.45, -1.58, 43.39], [-6.68, -1.93, 41.84], [-8.44, -1.58, 38.72], [-7.92, -3.36, 37.17], [-8.44, -1.58, 35.62], [-7.94, -3.35, 32.59], [-1.45, -3.0, 31.05], [-7.95, -3.36, 29.5], [-8.52, -6.56, 51.07], [-2.02, -6.21, 49.52], [-8.52, -6.56, 47.97], [-7.37, -5.13, 44.94], [-9.14, -4.78, 43.39], [-7.37, -5.13, 41.84], [-9.13, -4.78, 38.72], [-8.61, -6.55, 37.17], [-9.13, -4.78, 35.62], [-8.64, -6.56, 32.59], [-2.13, -6.21, 31.04], [-8.63, -6.54, 29.48]], "relaxed_positions_A": [[-6.25, -8.27, 6.53], [-4.17, -9.59, 7.7], [-4.17, -8.18, 8.26], [-6.23, -2.71, 8.46], [-6.24, -9.43, 9.62], [-4.16, -3.9, 9.86], [-4.16, -2.48, 10.35], [-4.15, -6.57, 10.57], [-6.22, -3.8, 11.7], [-6.22, -7.92, 11.98], [-6.21, -6.51, 12.53], [-4.14, -1.05, 12.83], [-4.14, -7.85, 13.86], [-6.21, -2.38, 14.16], [-6.21, -0.97, 14.71], [-6.21, -5.1, 15.01], [-4.14, -2.31, 16.04], [-4.14, -6.44, 16.34], [-4.14, -5.03, 16.89], [-4.14, -9.16, 17.19], [-6.21, -6.37, 18.22], [-4.14, -0.9, 18.51], [-6.21, -9.08, 19.07], [-4.14, -3.62, 19.37], [-6.21, -0.83, 20.4], [-6.21, -4.96, 20.69], [-6.21, -3.56, 21.21], [-6.2, -7.65, 21.56], [-4.13, -4.88, 22.69], [-4.13, -8.95, 22.95], [-4.13, -7.53, 23.37], [-6.17, -1.97, 23.53], [-6.2, -8.72, 24.9], [-4.09, -3.22, 24.84], [-4.12, -1.84, 25.35], [-6.18, -3.24, 26.61], [-2.11, -8.27, 6.53], [-8.31, -9.59, 7.7], [-8.31, -8.18, 8.26], [-2.09, -2.71, 8.46], [-2.1, -9.43, 9.62], [-8.3, -3.9, 9.86], [-8.3, -2.48, 10.35], [-8.29, -6.57, 10.57], [-2.08, -3.8, 11.7], [-2.08, -7.92, 11.98], [-2.07, -6.51, 12.53], [-8.28, -1.05, 12.83], [-8.28, -7.85, 13.86], [-2.07, -2.38, 14.16], [-2.07, -0.97, 14.71], [-2.07, -5.1, 15.01], [-8.28, -2.31, 16.04], [-8.28, -6.44, 16.34], [-8.28, -5.03, 16.89], [-8.28, -9.16, 17.19], [-2.07, -6.37, 18.22], [-8.28, -0.9, 18.51], [-2.07, -9.08, 19.07], [-8.28, -3.62, 19.37], [-2.07, -0.83, 20.4], [-2.07, -4.96, 20.69], [-2.07, -3.56, 21.21], [-2.07, -7.65, 21.56], [-8.28, -4.88, 22.69], [-8.27, -8.95, 22.94], [-8.27, -7.53, 23.37], [-2.04, -1.97, 23.53], [-2.05, -8.71, 24.91], [-8.25, -3.21, 24.83], [-8.22, -1.83, 25.35], [-2.01, -3.07, 26.65], [-3.2, -7.63, 51.12], [-4.98, -7.27, 49.57], [-3.2, -7.63, 48.02], [-2.05, -6.2, 44.99], [-3.82, -5.84, 43.44], [-2.04, -6.2, 41.89], [-3.81, -5.84, 38.77], [-3.29, -7.62, 37.22], [-3.81, -5.84, 35.67], [-3.36, -7.62, 32.59], [-5.13, -7.27, 31.04], [-3.35, -7.62, 29.49], [-1.82, -1.23, 51.12], [-3.6, -0.87, 49.57], [-1.82, -1.23, 48.02], [-2.74, -9.39, 44.99], [-4.51, -9.04, 43.44], [-2.73, -9.39, 41.89], [-4.5, -9.04, 38.77], [-1.91, -1.22, 37.22], [-4.5, -9.04, 35.67], [-1.97, -1.22, 32.59], [-3.75, -0.86, 31.05], [-1.97, -1.22, 29.51], [-6.19, -8.69, 51.12], [-7.97, -8.34, 49.57], [-6.19, -8.69, 48.02], [-5.04, -7.26, 44.99], [-6.81, -6.91, 43.44], [-5.03, -7.26, 41.89], [-6.8, -6.91, 38.77], [-6.28, -8.68, 37.22], [-6.8, -6.91, 35.67], [-6.34, -8.68, 32.59], [-8.12, -8.33, 31.04], [-6.34, -8.69, 29.49], [-2.51, -4.43, 51.12], [-4.29, -4.07, 49.57], [-2.51, -4.43, 48.02], [-1.36, -3.0, 44.99], [-3.13, -2.64, 43.44], [-1.35, -3.0, 41.89], [-3.12, -2.64, 38.77], [-2.6, -4.42, 37.22], [-3.12, -2.64, 35.67], [-2.66, -4.43, 32.6], [-4.45, -4.07, 31.06], [-2.67, -4.44, 29.53], [-4.81, -2.3, 51.12], [-6.59, -1.94, 49.57], [-4.81, -2.3, 48.02], [-3.66, -0.87, 44.99], [-5.43, -0.51, 43.44], [-3.65, -0.87, 41.89], [-5.42, -0.51, 38.77], [-4.9, -2.29, 37.22], [-5.42, -0.51, 35.67], [-4.96, -2.28, 32.6], [-6.74, -1.93, 31.05], [-4.95, -2.28, 29.52], [-7.11, -0.16, 51.12], [-2.68, -9.4, 49.57], [-7.11, -0.17, 48.02], [-8.03, -8.33, 44.99], [-9.8, -7.97, 43.44], [-8.02, -8.33, 41.89], [-9.79, -7.97, 38.77], [-7.2, -0.16, 37.22], [-9.79, -7.97, 35.67], [-7.26, -0.15, 32.59], [-2.83, -9.39, 31.04], [-7.26, -0.16, 29.49], [-5.5, -5.49, 51.12], [-7.28, -5.14, 49.57], [-5.5, -5.5, 48.02], [-4.35, -4.06, 44.99], [-6.12, -3.71, 43.44], [-4.34, -4.07, 41.89], [-6.11, -3.71, 38.77], [-5.59, -5.49, 37.22], [-6.11, -3.71, 35.67], [-5.66, -5.49, 32.59], [-7.44, -5.14, 31.05], [-5.66, -5.48, 29.5], [-7.8, -3.36, 51.12], [-1.3, -3.01, 49.57], [-7.8, -3.36, 48.02], [-6.65, -1.93, 44.99], [-8.42, -1.58, 43.44], [-6.64, -1.93, 41.89], [-8.41, -1.58, 38.77], [-7.89, -3.35, 37.22], [-8.41, -1.58, 35.67], [-7.95, -3.35, 32.59], [-1.46, -3.0, 31.05], [-7.96, -3.36, 29.51], [-8.49, -6.56, 51.12], [-1.99, -6.2, 49.57], [-8.49, -6.56, 48.02], [-7.34, -5.13, 44.99], [-9.11, -4.78, 43.44], [-7.33, -5.13, 41.89], [-9.1, -4.78, 38.77], [-8.58, -6.55, 37.22], [-9.1, -4.78, 35.67], [-8.64, -6.56, 32.59], [-2.14, -6.21, 31.05], [-8.65, -6.55, 29.5]], "largest_force_eV_per_A": 0.036}, "notes_on_the_results": {"warnings": ["Alone, the slab of RbO has states deep in its gap, as a face that isn't fully reconstructed does. Its bare levels, the dipole and the work may therefore be far from a real surface's, and so may the line-up where the crystals hardly bond.", "The joined cell has next to no gap in r²SCAN, so the offsets depend on how the states there are filled."]}, "run_times": ["structure search with the learned potential PET-MAD and D3 (180 atoms): 279 s on 16 vCPUs (AMD EPYC).", "r²SCAN+rVV10 potentials and edges of a bulk crystal in our DFT code, 2 runs (3 to 4 atoms): 5 to 9 s each on 16 vCPUs (AMD EPYC).", "HSE06 band edges of a bulk crystal in our DFT code, 2 runs (3 to 4 atoms): 6 to 17 s each on 16 vCPUs (AMD EPYC).", "r²SCAN+rVV10 relaxation of a slab in our DFT code, 2 runs (108 to 180 atoms): 59 to 817 s each on 16 vCPUs (AMD EPYC).", "r²SCAN+rVV10 single point of a slab in our DFT code, 2 runs (108 to 180 atoms): 67 to 580 s each on 16 vCPUs (AMD EPYC).", "r²SCAN+rVV10 relaxation of a slab in our DFT code (72 atoms): 394 s on 16 vCPUs (Intel Xeon).", "r²SCAN+rVV10 single point of a slab in our DFT code (72 atoms): 403 s on 16 vCPUs (AMD EPYC)."]}